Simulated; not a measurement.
{"film": "amorphous In–Ga–Zn oxide (In:Ga:Zn = 5:1:3)", "defect": "an oxygen vacancy", "series": "Oxygen vacancies in amorphous In–Ga–Zn oxide (In:Ga:Zn = 5:1:3), from site to site", "method": "Plane-wave PAW DFT in our DFT code, at the one k-point (¼, ¼, ¼) and at the film's own fixed lattice. r²SCAN found the structures, with the middle of a smooth cutoff at 330 eV in the searches and then at 540 eV. HSE06, DD-PBE0 and HISS are single points at those structures, at 510 eV. DD-PBE0 has 1/ε∞ = 0.255 of exact exchange, by the film's calculated ε∞, and HISS is a double range-separated hybrid. An even number of electrons was relaxed without spin, and then tested for a lower magnetic state in r²SCAN, but in the hybrids only at saddles with a narrow gap. \"HSE06, relaxed\" is no single point, but has each structure converged again in HSE06. At each charge DFT relaxed starting structures about the site, and for a full shell that stayed there a learned potential proposed more. The lowest form at the site was taken, which needn't be the lowest in the cell. Where hops were searched, it then settled, step by step, into any lower minimum that it reaches with its electrons kept, either over less than 0.2 eV or, if that minimum is no hop away, by a way no higher than its lowest hop. Values are for the settled form unless they say otherwise. A vacancy lies at that O site of the perfect film which is left over when all O are matched to those by the least movement, so it can move while trapped electrons stay on some of the same metals. An ionised one often settles at another site, and its main level then includes that move. Annealing, which wasn't done, would let an ionised one find lower sites and the glass close up further about it, and so raise its levels. A hop moves an O or H by over 1.5 Å to another site, or changes what an H is bonded to. It keeps any trapped electrons at every minimum and saddle on its way, and in r²SCAN has a barrier back of at least 0.15 eV. Its barrier is r²SCAN's highest saddle over the start, with no zero-point energy or correction for images. Where it has several, those within 0.1 eV of that one were tested too, and some lower ones, as where its prefactor is large. Its rate adds the waiting time over any of them that lengthens the wait by a quarter or more in some method. An untested one may still be the slowest. A rate is along that one way, and counts no time in any minimum but the start. A hop's end may fall further. A single hop may be undone, so these aren't the activation energies of diffusion. Climbing-image nudged elastic bands (NEBs) ran towards the likeliest neighbouring minima. A saddle was sought at each hump, and any that converged was relaxed down both sides, until saddles, or NEBs with no hump, joined the two ends, or a few rounds had run. The lowest hops found are given, with each sort of end in turn. Rates are from harmonic transition-state theory with quantum modes and no thermal expansion, times Skodje and Truhlar's tunnelling factor for a parabolic barrier. A prefactor is one saddle's rate divided by exp(−barrier/kT), so it includes the zero-point energy, which the barrier leaves out. Every method's rate has r²SCAN's prefactor, in which any other mode within 15 cm⁻¹ of zero counts as 15. The modes are the whole cell's, at the lower cutoff. Structures and charges are r²SCAN's. In, Ga and Zn count as bonded to O within 2.65, 2.35 and 2.5 Å, and to H within 2.45, 2.2 and 2.25. A bond to O is broken or made if it passes that by 0.15 Å on both sides. Coordinates are in Å from the O, the vacant site, the H or the middle of two H.", "film's_making": "The film is modelled by 6 cubic, periodic and stoichiometric cells of 168 atoms, with no surface and no hydrogen of their own. A learned potential cooled each from a melt, at 10 K/ps from 1,900 to 700 K, at no pressure. 2 more of this film's cells were dropped for beginning to crystallise. r²SCAN relaxed the cells to zero pressure, though a cube keeps a shear stress of about 1 GPa, and aged them: it put a vacancy (neutral, and +2) or a proton at each O, or a hydride beside each metal atom, relaxed, undid that and relaxed again, and kept any form that was over 0.04 eV lower with no O–O or metal–metal bond. A wider search can still find lower ones. A sputtered or ALD film isn't made so, and its structure may differ.", "known_errors": "At 34 sites r²SCAN's search was repeated with twice the effort and another seed. Of their 50 lowest barriers, 37 stayed within 0.05 eV. The rest moved by a median of 24%, and three several-fold, mostly as the defect began in another form. At the full cutoff and with opposite finite differences, 12 hops' r²SCAN prefactors moved by 0.08 of a decade (root mean square; 20%), but the harmonic approximation itself wasn't tested. Converged again in cells eight times as large, in r²SCAN at the lower cutoff, 61 barriers moved by 0.10 eV (root mean square; 12% of their mean), and most where the defect rearranges the film widely. Nine more had saddles whose filled level lay over r²SCAN's conduction edge or within 0.3 eV of it, and at least four of those ionised. Even with their electrons kept at the defect, the nine fell by 25% on average (17% in HSE06 at those structures), and two by over 75%. At the same structures, 31 r²SCAN barriers differed in VASP by 0.05 eV (root mean square; 6%). Against the RPA at the same structures, 36 barriers of defects with H were on average 12% lower in r²SCAN, and 7 to 8% in HSE06 and DD-PBE0, while HISS's scattered by 12%. For 24 of bare vacancies, the root mean square difference was 5% in HSE06 and DD-PBE0, 10% in r²SCAN and 14% in HISS. ", "lab_check": "We found no measured barrier or rate that is known to be this defect's, so these values are unchecked. Models of films' anneals and transistors' drift that were built on like calculations have missed their tests against measurements.", "cell": {"atoms": "In40 Ga8 Zn24 O96", "side_Å": 12.97, "film's_density_g/cm³": 6.31}, "site": "cell 2, site 151 (GaZn2), an O that was chosen at random, apart from its cell's others", "charges": [{"charge": "+2", "start": {"vacant_O_site_in_the_perfect_film": {"its_metals_(and_how_many_O_each_has)": "Ga at 1.85 Å (4 O), Zn at 1.94 Å (4 O), Zn at 1.95 Å (4 O)", "Bader_charge_e": -1.31, "electron's_potential_energy_over_the_mean_at_O_eV": -0.36}}, "search": "14 relaxations at neighbouring places, 40 NEBs and 44 saddles", "hops": [{"hop": "the vacancy moves", "saddles_on_the_way": 2, "film's_change": {"furthest_move": "O by 2.35 Å", "move_over_0.5_Å": "4 O, 1 Zn and 1 Ga", "bonds_broken": "3 In–O and 1 Ga–O", "bonds_made": "4 In–O, 1 Ga–O and 3 Zn–O"}, "saddle": {"its_unstable_mode_moves_most": "O", "moving_O's_metals": "In at 2.11 Å (5 O), Zn at 2.30 Å (4 O), In at 2.30 Å (6 O), In at 2.55 Å (6 O)", "atoms_within_3.5_Å_of_the_moving_O_xyz": "O 0.00 0.00 0.00; In -0.98 -1.85 -0.30; Zn 2.12 0.72 0.52; In -1.51 1.48 0.91; In 0.65 1.00 -2.25; O 1.71 2.06 -0.77; O -1.41 0.30 2.66; Zn 0.00 -0.86 2.92; O 1.83 -0.73 -2.46; O -3.21 0.09 0.51; O -0.11 2.74 2.02; O 0.51 -3.41 -0.25", "imaginary_wavenumber_cm⁻¹": 67}, "end": {"metals_about_the_emptied_site": "In3"}, "end_over_the_start_eV": {"r²SCAN": -0.86, "HSE06": -0.66, "DD-PBE0": -0.64, "HISS": -0.31, "HSE06, relaxed": -0.68}, "barrier_eV": {"r²SCAN": 1.37, "HSE06": 1.57, "DD-PBE0": 1.59, "HISS": 1.93, "HSE06, relaxed": 1.58}, "barrier's_range_across_methods": {"eV": 0.57, "percent_of_their_mean": 35}, "zero-point_change_eV": -0.1, "other_saddles_that_slow_it": [{"over_r²SCAN's_highest_eV": {"r²SCAN": -0.1, "HSE06": -0.2, "DD-PBE0": -0.21, "HISS": -0.4}, "imaginary_wavenumber_cm⁻¹": 162, "zero-point_change_eV": -0.05, "prefactor_THz": {"100 °C": 140.0, "250 °C": 120.0, "400 °C": 120.0}}], "rates": {"100 °C": {"prefactor_THz": 580.0, "log10_of_the_rate_per_second": {"r²SCAN": -3.8, "HSE06": -6.5, "DD-PBE0": -6.7, "HISS": -11.4, "HSE06, relaxed": -6.5}, "range_in_decades": 7.6}, "250 °C": {"prefactor_THz": 390.0, "log10_of_the_rate_per_second": {"r²SCAN": 1.3, "HSE06": -0.6, "DD-PBE0": -0.7, "HISS": -4.0, "HSE06, relaxed": -0.6}, "range_in_decades": 5.3}, "400 °C": {"prefactor_THz": 330.0, "log10_of_the_rate_per_second": {"r²SCAN": 4.1, "HSE06": 2.7, "DD-PBE0": 2.6, "HISS": 0.0, "HSE06, relaxed": 2.7}, "range_in_decades": 4.1}}, "notes": ["Its rates count the other saddle given too, while the barrier and the prefactor beside them are those of r²SCAN's highest alone. A height over it is from single points at both saddles, as the search left them, with spin tested only at a narrow gap. Relaxed HSE06 takes HSE06's."]}, {"hop": "the vacancy moves", "saddles_on_the_way": 3, "film's_change": {"furthest_move": "O by 3.38 Å", "move_over_0.5_Å": "5 O, 2 Ga and 3 Zn", "bonds_broken": "3 In–O, 2 Ga–O and 2 Zn–O", "bonds_made": "2 In–O, 2 Ga–O and 4 Zn–O"}, "saddle": {"its_unstable_mode_moves_most": "O", "moving_O's_metals": "Ga at 1.87 Å (5 O), In at 2.23 Å (5 O), In at 2.52 Å (6 O)", "atoms_within_3.5_Å_of_the_moving_O_xyz": "O 0.00 0.00 0.00; Ga 1.78 -0.38 -0.43; In -1.13 1.91 -0.21; Ga 0.41 -1.74 1.60; In -0.90 -0.36 -2.32; O 1.94 -1.83 0.68; O 2.41 1.11 0.80; O 1.01 -1.37 -2.20; O -2.37 -1.30 -1.01; O -2.51 1.15 1.21; O -1.27 -2.37 1.44; O -1.74 1.44 -2.15; Zn 1.31 1.92 2.10; O -0.15 2.84 1.35; In -2.79 -0.87 1.34; O 0.93 2.78 -1.81; Zn 2.49 2.29 -0.79", "imaginary_wavenumber_cm⁻¹": 126}, "end": {"metals_about_the_emptied_site": "In2Ga"}, "end_over_the_start_eV": {"r²SCAN": -2.04, "HSE06": -1.93, "DD-PBE0": -1.92, "HISS": -1.75, "HSE06, relaxed": -1.93}, "barrier_eV": {"r²SCAN": 1.44, "HSE06": 1.61, "DD-PBE0": 1.63, "HISS": 1.9, "HSE06, relaxed": 1.59}, "barrier's_range_across_methods": {"eV": 0.47, "percent_of_their_mean": 28}, "zero-point_change_eV": -0.05, "rates": {"100 °C": {"prefactor_THz": 22.0, "log10_of_the_rate_per_second": {"r²SCAN": -6.1, "HSE06": -8.4, "DD-PBE0": -8.7, "HISS": -12.4, "HSE06, relaxed": -8.2}, "range_in_decades": 6.3}, "250 °C": {"prefactor_THz": 18.0, "log10_of_the_rate_per_second": {"r²SCAN": -0.6, "HSE06": -2.3, "DD-PBE0": -2.4, "HISS": -5.1, "HSE06, relaxed": -2.1}, "range_in_decades": 4.5}, "400 °C": {"prefactor_THz": 16.0, "log10_of_the_rate_per_second": {"r²SCAN": 2.4, "HSE06": 1.1, "DD-PBE0": 1.0, "HISS": -1.0, "HSE06, relaxed": 1.3}, "range_in_decades": 3.5}}}, {"hop": "the vacancy moves", "saddles_on_the_way": 3, "film's_change": {"furthest_move": "O by 3.52 Å", "move_over_0.5_Å": "6 O, 3 Zn, 1 Ga and 1 In", "bonds_broken": "5 In–O, 1 Ga–O and 1 Zn–O", "bonds_made": "2 In–O, 1 Ga–O and 3 Zn–O"}, "saddle": {"its_unstable_mode_moves_most": "O", "moving_O's_metals": "Zn at 1.78 Å (3 O), In at 2.12 Å (5 O), In at 2.12 Å (6 O)", "atoms_within_3.5_Å_of_the_moving_O_xyz": "O 0.00 0.00 0.00; Zn 0.74 -0.63 1.50; In -0.51 -1.31 -1.58; In -0.85 1.76 -0.81; O -0.59 0.54 -2.58; O -1.55 -2.28 0.27; O -2.73 0.28 -0.79; In -2.64 -0.62 1.10; O 0.45 2.92 0.60; O 1.16 0.52 3.03; O 1.76 2.07 -1.93; O 1.19 -2.28 2.24; O -1.50 -1.10 2.95", "imaginary_wavenumber_cm⁻¹": 77}, "end": {"metals_about_the_emptied_site": "In3Zn"}, "end_over_the_start_eV": {"r²SCAN": -0.76, "HSE06": -0.76, "DD-PBE0": -0.75, "HISS": -0.65, "HSE06, relaxed": -0.76}, "barrier_eV": {"r²SCAN": 1.52, "HSE06": 1.57, "DD-PBE0": 1.59, "HISS": 1.78}, "barrier's_range_across_methods": {"eV": 0.26, "percent_of_their_mean": 16}, "zero-point_change_eV": -0.06, "other_saddles_that_slow_it": [{"over_r²SCAN's_highest_eV": {"r²SCAN": 0.0, "HSE06": -0.01, "DD-PBE0": -0.02, "HISS": -0.13}, "imaginary_wavenumber_cm⁻¹": 124, "zero-point_change_eV": -0.02, "prefactor_THz": {"100 °C": 70.0, "250 °C": 70.0, "400 °C": 69.0}}], "rates": {"100 °C": {"prefactor_THz": 480.0, "log10_of_the_rate_per_second": {"r²SCAN": -6.7, "HSE06": -7.3, "DD-PBE0": -7.4, "HISS": -9.4}, "range_in_decades": 2.7}, "250 °C": {"prefactor_THz": 410.0, "log10_of_the_rate_per_second": {"r²SCAN": -0.8, "HSE06": -1.3, "DD-PBE0": -1.3, "HISS": -2.7}, "range_in_decades": 1.8}, "400 °C": {"prefactor_THz": 380.0, "log10_of_the_rate_per_second": {"r²SCAN": 2.4, "HSE06": 2.1, "DD-PBE0": 2.0, "HISS": 1.0}, "range_in_decades": 1.4}}, "notes": ["At the saddle, a run in relaxed HSE06 failed.", "Its rates count the other saddle given too, while the barrier and the prefactor beside them are those of r²SCAN's highest alone. A height over it is from single points at both saddles, as the search left them, with spin tested only at a narrow gap."]}]}, {"charge": "0", "start": {"vacant_O_site_in_the_perfect_film": {"its_metals_(and_how_many_O_each_has)": "Ga at 1.85 Å (4 O), Zn at 1.94 Å (4 O), Zn at 1.95 Å (4 O)", "Bader_charge_e": -1.31, "electron's_potential_energy_over_the_mean_at_O_eV": -0.36}, "trapped_electrons": {"of_the_highest_filled_level": "Ga with 3 O has 13% (and gains 0.62 e), Zn with 3 O has 13% (and gains 0.40 e), Zn with 3 O has 9% (and gains 0.26 e)", "closest_of_those_metals": "Ga–Zn at 2.72 Å, against 3.26 in the perfect film"}}, "search": "15 relaxations at neighbouring places, 14 NEBs and 16 saddles", "ionising": "It can give electrons to the conduction band. In r²SCAN the lowest such way found has its top 0.82 eV over the start. That is only an upper bound, and has no rate, since the band lies well over its true edge at this k-point. That way is lower than any hop that was found at this charge, so in r²SCAN it would probably ionise first.", "hops": [{"hop": "the vacancy moves", "saddles_on_the_way": 1, "film's_change": {"furthest_move": "O by 3.10 Å", "move_over_0.5_Å": "1 O", "bonds_broken": "2 In–O", "bonds_made": "1 In–O and 2 Zn–O"}, "saddle": {"its_unstable_mode_moves_most": "O", "moving_O's_metals": "Ga at 1.82 Å (3 O), Zn at 2.02 Å (4 O), In at 2.13 Å (5 O)", "atoms_within_3.5_Å_of_the_moving_O_xyz": "O 0.00 0.00 0.00; Ga 1.69 -0.68 -0.13; Zn -0.53 0.68 1.82; In -1.79 -0.07 -1.16; Zn 1.78 2.05 -0.19; O -1.59 1.96 -1.51; O -2.76 -0.91 0.85; O -0.17 -0.94 2.88; O 2.27 -1.80 1.25; O 2.50 -1.22 -1.66; O -2.08 1.82 1.74", "imaginary_wavenumber_cm⁻¹": 163}, "end": {"trapped_electrons": {"of_the_highest_filled_level": "Ga with 3 O has 17% (and gains 0.63 e), In with 4 O has 14% (and gains 0.55 e)", "closest_of_those_metals": "Ga–In at 2.76 Å, against 3.17 in the perfect film"}, "metals_about_the_emptied_site": "In2Ga"}, "end_over_the_start_eV": {"r²SCAN": -0.19, "HSE06": -0.22, "DD-PBE0": -0.23, "HISS": -0.32, "HSE06, relaxed": -0.23}, "barrier_eV": {"r²SCAN": 1.28, "DD-PBE0": 1.63, "HSE06, relaxed": 1.54}, "barrier's_range_across_methods": {"eV": 0.35, "percent_of_their_mean": 24}, "zero-point_change_eV": -0.04, "rates": {"100 °C": {"prefactor_THz": 39.0, "log10_of_the_rate_per_second": {"DD-PBE0": -8.5}}, "250 °C": {"prefactor_THz": 34.0, "log10_of_the_rate_per_second": {"DD-PBE0": -2.2}}, "400 °C": {"prefactor_THz": 32.0, "log10_of_the_rate_per_second": {"DD-PBE0": 1.3}}}, "notes": ["At the saddle, in HSE06 and HISS, the electrons lie in the conduction band, so there is no value.", "At the saddle, in r²SCAN and relaxed HSE06, the highest filled level lies over the conduction edge or within 0.3 eV of it, so in a larger cell the band may take its electrons.", "At the saddle, in HSE06 and HISS, two electrons are unpaired, though the structure was found without spin.", "At the saddle, the program warns of gap_may_close in HSE06 and HISS."]}, {"hop": "the vacancy moves", "saddles_on_the_way": 2, "film's_change": {"furthest_move": "O by 3.18 Å", "move_over_0.5_Å": "1 O", "bonds_broken": "1 Ga–O and 1 Zn–O", "bonds_made": "2 Zn–O"}, "saddle": {"its_unstable_mode_moves_most": "Ga", "moving_O's_metals": "Ga at 1.82 Å (3 O), Ga at 1.90 Å (4 O), Zn at 1.98 Å (4 O)", "atoms_within_3.5_Å_of_the_moving_O_xyz": "O 0.00 0.00 0.00; Ga -0.32 -1.77 0.25; Ga 0.86 0.33 -1.67; Zn 0.05 1.90 0.56; O 1.60 1.84 -0.83; O -0.56 0.85 -2.68; O 0.36 -2.06 2.02; O -2.07 -2.10 -0.28; O 2.70 0.04 1.64; Ga 1.52 -0.78 2.84; O -0.78 3.23 -0.64; O -3.08 1.50 -0.42", "imaginary_wavenumber_cm⁻¹": 56}, "end": {"trapped_electrons": {"of_the_highest_filled_level": "Ga with 3 O has 17% (and gains 0.62 e), Ga with 3 O has 16% (and gains 0.60 e)", "closest_of_those_metals": "Ga–Ga at 2.50 Å, against 3.08 in the perfect film"}, "metals_about_the_emptied_site": "Ga2Zn"}, "end_over_the_start_eV": {"r²SCAN": -0.38, "HSE06": -0.34, "DD-PBE0": -0.34, "HISS": -0.37, "HSE06, relaxed": -0.34}, "barrier_eV": {"r²SCAN": 1.78, "HSE06": 2.01, "DD-PBE0": 2.09, "HISS": 2.43, "HSE06, relaxed": 2.03}, "barrier's_range_across_methods": {"eV": 0.65, "percent_of_their_mean": 31}, "zero-point_change_eV": -0.05, "rates": {"100 °C": {"prefactor_THz": 67.0, "log10_of_the_rate_per_second": {"DD-PBE0": -14.5}}, "250 °C": {"prefactor_THz": 58.0, "log10_of_the_rate_per_second": {"DD-PBE0": -6.4}}, "400 °C": {"prefactor_THz": 55.0, "log10_of_the_rate_per_second": {"DD-PBE0": -1.9}}}, "notes": ["At the saddle, in r²SCAN, HSE06, HISS and relaxed HSE06, the highest filled level lies over the conduction edge or within 0.3 eV of it, so in a larger cell the band may take its electrons.", "At the saddle, in HISS, two electrons are unpaired, though the structure was found without spin.", "At the saddle, the program warns of gap_may_close in HISS and relaxed HSE06."]}]}], "note_on_the_runs": "A run of rough relaxations has up to four, with the time of all and the steps of the longest.", "run_times": ["rough r²SCAN relaxations of a search, in our DFT code, 8 runs (167 atoms): 206 to 468 s each on 8 vCPUs (AMD EPYC, Intel Xeon).", "rough r²SCAN bands, with their saddles and descents, in our DFT code, 54 runs (167 atoms): 102 to 1,786 s each on 8 vCPUs (AMD EPYC, Intel Xeon).", "r²SCAN saddle search and single point, in our DFT code, 6 runs (167 atoms): 263 to 979 s each on 8 vCPUs (AMD EPYC, Intel Xeon).", "single points in HSE06, DD-PBE0, HISS, with the search for lower states, in our DFT code, 8 runs (167 atoms): 37 to 183 s each on one H200.", "HSE06 saddle search and single point, in our DFT code, 3 runs (167 atoms): 28 to 36 s each on one H200.", "r²SCAN relaxation and single point, in our DFT code, 5 runs (167 atoms): 223 to 455 s each on 8 vCPUs (AMD EPYC, Intel Xeon).", "HSE06 relaxation and single point, in our DFT code, 4 runs (167 atoms): 22 to 29 s each on one H200.", "the whole cell's rough r²SCAN force constants, by finite differences, in our DFT code, 6 runs (167 atoms): 167 to 356 s each on one H200.", "single points in HSE06, DD-PBE0, HISS, with the search for lower states, in our DFT code, 2 runs (167 atoms): 40 to 263 s each on one H100.", "HSE06 saddle search and single point, in our DFT code (167 atoms): 30 s on one H100.", "HSE06 relaxation and single point, in our DFT code (167 atoms): 28 s on one H100.", "the whole cell's rough r²SCAN force constants, by finite differences, in our DFT code, 3 runs (167 atoms): 176 to 265 s each on one H100.", "single points in r²SCAN, HSE06, DD-PBE0, HISS, with the search for lower states, in our DFT code, 4 runs (167 atoms): 41 s each on one H100."]}